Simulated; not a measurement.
{"film": "amorphous In–Zn oxide (In:Zn = 1:5)", "defect": "an added N₂ molecule", "method": "Plane-wave PAW DFT in our DFT code, at the one k-point (¼, ¼, ¼) and at the film's own fixed lattice. r²SCAN found the structures, with the middle of a smooth cutoff at 330 eV in the searches and then at 540 eV. HSE06, DD-PBE0 and HISS are single points at those structures, at 510 eV. DD-PBE0 has 1/ε∞ = 0.253 of exact exchange, by the film's calculated ε∞, and HISS is a double range-separated hybrid. An even number of electrons was relaxed without spin, and then tested for a lower magnetic state in r²SCAN, but not in the hybrids. \"HSE06, relaxed\" is no single point, but has each structure converged again in HSE06. At each charge DFT relaxed starting structures about the site. Where a first round of those gave a form of the wanted sort, with an even number of electrons, a learned potential proposed more. The lowest form of that sort was taken, which needn't be the lowest in the cell. Where hops were searched, it then settled, step by step, into any lower minimum that it reaches with its charge kept, either over less than 0.2 eV or, if that minimum is no hop away, by a way no higher than its lowest hop. The film wasn't annealed about it. Only whole, neutral N₂ was searched. The first starts lay within about 3.5 Å of the chosen O, and were followed wherever they relaxed to. No dispersion correction was added, which would lower a molecule's energy in the film. Its turning and rattling are treated as harmonic vibrations, which is crude in a wide void. A hop moves the defect by over 1.5 Å, or changes which anions are bonded to each other. It keeps its charge all the way, and in r²SCAN has a barrier back of at least 0.15 eV. Ways on which the charge leaves for a band weren't aimed at, and don't count. A hop may only cross the void that it's in, and leaving that can take several times as much, so the lowest doesn't show how mobile it is. It starts beside its cell's widest void, so the barriers to leaving that are probably higher than those between narrower places. A hop's barrier is r²SCAN's highest saddle over the start, with no zero-point energy or correction for images. Where it has several, those within 0.1 eV of that one were tested too, and some lower ones, as where its prefactor is large. Its rate adds the waiting time over any of them that lengthens the wait by a quarter or more in some method. An untested one may still be the slowest. A rate is along that one way, and counts no time in any minimum but the start. A hop's end may fall further. A single hop may be undone, so these aren't the activation energies of diffusion. Rates are from harmonic transition-state theory with quantum modes and no thermal expansion, times Skodje and Truhlar's tunnelling factor for a parabolic barrier. A prefactor is one saddle's rate divided by exp(−barrier/kT), so it includes the zero-point energy, which the barrier leaves out. Every method's rate has r²SCAN's prefactor, in which any other mode within 15 cm⁻¹ of zero counts as 15. A hop is a site's lowest of its sort in r²SCAN, even where the defect would sooner ionise. A site has no value where none of that sort was converged, and may have none where its search suggests a lower one, so those that have one needn't be typical. Nor has it one in a method in which the hop is shallow, with a filled level at its start or a counted saddle over the conduction edge or within 0.3 eV of it. Of a site's hops that end with the same sort of bonds among anions, only the lowest counts, and none does where a lower way was left unjoined. Two sites that lead to one form and hop count once. Each quantity is over the sites that have it in all the methods shown, if there are at least four, and a method that lacks over a fifth of its sites isn't shown. Any groups are by the metals about the defect's anion at the start.", "film's_making": "The film is modelled by 6 cubic, periodic and stoichiometric cells of 150 atoms, with no surface and no hydrogen of their own. A learned potential cooled each from a melt, at 30 K/ps from 1,900 to 700 K, at no pressure. Most compositions were cooled more slowly, but those like this one then tend to crystallise. 2 more of this film's cells were dropped for beginning to crystallise. r²SCAN relaxed the cells to zero pressure, though a cube keeps a shear stress of about 1 GPa, and aged them: it put a vacancy (neutral, and +2) or a proton at each O, or a hydride beside each metal atom, relaxed, undid that and relaxed again, and kept any form that was over 0.04 eV lower with no O–O or metal–metal bond. A wider search can still find lower ones. A sputtered or ALD film isn't made so, and its structure may differ.", "known_errors": {"hops": "At 14 sites of seven such defects in two compositions, r²SCAN's search was repeated with about twice the starts and paths. Two, of F and Cl in an O's place, found lower starts and hadn't ended. Of the others' 14 lowest barriers, eight stayed within 0.05 eV, and six fell, by 3 to 23%, so a lower hop is often missed. Converged again in cells four times as large, in r²SCAN at the lower cutoff, 13 barriers moved by 0.06 eV (root mean square; 4% of their mean), and one of them by about 20%. Another, which moves 26 atoms, didn't converge there. At the same structures, 94 r²SCAN barriers, none of them O₂'s, differed in VASP by 0.05 eV (root mean square; 4% of their mean), and the oxide ion's by 9%. Against the RPA at the same structures, 131 barriers of F, Cl, N₂ and the oxide ion differed by 8% in r²SCAN, 4% in HSE06, 5% in DD-PBE0 and 14% in HISS (root mean squares, over their mean of 1.3 eV). These defects' prefactors weren't tested, and nor was the harmonic approximation."}, "lab_check": {"hops": "We know of no measured barrier or rate that is surely this defect's, so these values are unchecked."}, "density_g/cm³": 5.92, "sites": "6 in 6 cells, each an O that was chosen beside its cell's widest void", "sites_at_which_a_hop_was_found,_by_charge": {"0": 6}, "the barrier of the lowest hop found at charge 0 (N₂ moves to another place), in eV": {"sites": 6, "mean": {"r²SCAN": 1.51, "HSE06": 1.55, "DD-PBE0": 1.55, "HISS": 1.59, "HSE06, relaxed": 1.55}, "standard_deviation": {"r²SCAN": 0.43, "HSE06": 0.48, "DD-PBE0": 0.48, "HISS": 0.58, "HSE06, relaxed": 0.49}, "least": {"r²SCAN": 1.15, "HSE06": 1.02, "DD-PBE0": 1.03, "HISS": 0.93, "HSE06, relaxed": 1.01}, "most": {"r²SCAN": 2.28, "HSE06": 2.32, "DD-PBE0": 2.32, "HISS": 2.42, "HSE06, relaxed": 2.34}}, "log10 of the rate per second of the lowest hop found at charge 0 (N₂ moves to another place), at 100 °C": {"sites": 6, "mean": {"r²SCAN": -7.3, "HSE06": -7.8, "DD-PBE0": -7.9, "HISS": -8.4, "HSE06, relaxed": -7.8}, "standard_deviation": {"r²SCAN": 6.0, "HSE06": 6.6, "DD-PBE0": 6.6, "HISS": 7.9, "HSE06, relaxed": 6.8}}, "log10 of the rate per second of the lowest hop found at charge 0 (N₂ moves to another place), at 250 °C": {"sites": 6, "mean": {"r²SCAN": -1.4, "HSE06": -1.8, "DD-PBE0": -1.8, "HISS": -2.2, "HSE06, relaxed": -1.8}, "standard_deviation": {"r²SCAN": 4.4, "HSE06": 4.8, "DD-PBE0": 4.8, "HISS": 5.7, "HSE06, relaxed": 4.9}}, "log10 of the rate per second of the lowest hop found at charge 0 (N₂ moves to another place), at 400 °C": {"sites": 6, "mean": {"r²SCAN": 1.8, "HSE06": 1.5, "DD-PBE0": 1.5, "HISS": 1.2, "HSE06, relaxed": 1.5}, "standard_deviation": {"r²SCAN": 3.5, "HSE06": 3.8, "DD-PBE0": 3.8, "HISS": 4.5, "HSE06, relaxed": 3.9}}}